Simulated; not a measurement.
{"formula": "Sc2Pt2In", "space_group": "Immm", "property": "Bader charges", "method": {"name": "r²SCAN, with Bader's analysis of the density", "program": "our DFT code", "known_error": "In our tests on over 100 crystals, our DFT code's and VASP's mean charges of an element differed by 0.01 e in the median, and by about 0.3 e at most, in perchlorates, where our DFT code's match a calculation with all the electrons."}, "notes": ["A Bader charge is not an oxidation state: in a salt it's usually smaller, and in an alloy it also counts how the atoms share the space.", "Our own script averages the atoms' charges, and gives any maximum of the density on a bond between two like atoms of a non-metal or metalloid to those atoms.", "Electrons between the atoms, as in an electride, count as an atom's unless the density has a maximum there.", "The values leave out spin–orbit coupling."], "caution": "The crystal's structure or ground state is in some doubt; see the notes after the results.", "structure": {"cell": {"a": 4.514, "b": 5.64, "c": 7.583}, "sites": [["Sc", "4i", 0, 0, 0.3012], ["Pt", "4g", 0, 0.2701, 0], ["In", "2b", 0, 0.5, 0.5]], "relaxed_in": "r²SCAN", "starting_structure": "a guess, made by putting other elements into a known structure and scaling its cell"}, "values": {"mean_charges_e": {"Sc": 1.63, "Pt": -1.68, "In": 0.11}, "mean_basin_volumes_Å3": {"Sc": 11.3, "Pt": 26.6, "In": 20.9}}, "ground_state": {"method": "r²SCAN", "program": "our DFT code", "energy_above_hull_meV_per_atom": 77, "magnetic_order": "none"}, "notes_on_the_results": {"notes": ["The remaining notes are on the crystal's structure and ground state.", "Another structure of this formula, one built by analogy with a form of Sc₂Ni₂In, in space group P4/mbm, lies 76 meV per atom below the crystal."]}, "run_times": {"this_property": ["Our DFT code, r²SCAN single point with Bader charges (5 atoms, 1,152 k-points): 16 s on 4 vCPUs (Intel Xeon)."]}}